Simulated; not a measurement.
{"material": "P2₁/c As₂Se₃(010) on Pca2₁ HfO₂(110)", "family": "junctions of semiconductors and insulators", "design": {"substrate": "HfO2 Pca2_1", "film": "As2Se3", "fit": 1}, "method": "One abrupt interface between two stoichiometric slabs in vacuum, at 0 K, with the film strained to the substrate. Indices are on the axes of each space group's standard setting. Each crystal was relaxed beforehand in r²SCAN+rVV10 in VASP. The learned potential PET-MAD ranked its faces and endings, and with D3 chose the arrangement, and but for magnetic metals and some other magnets set the film's thinning and inner displacements and each slab's far face, which DFT holds as they are. r²SCAN+rVV10 in our DFT code (PAW, 480 eV, dipole correction) relaxed up to 6 Å on each side of the interface, and the same atoms of each slab alone, for up to three pairs of endings. The values are those of the pair with the highest work of separation less the cost of its two cuts, which is the potential's less what the bare slabs gain in DFT. Band edges are those of the unstrained bulk crystals in HSE06, plus any spin–orbit shift from r²SCAN in VASP, lined up by the atoms' potentials in each slab's middle, and followed to the interface along any field there.", "check_against_measurements": {"summary": "The valence offsets were compared with published measurements on 103 pairs, whatever face was measured, and the conduction offsets on 40, many of them derived from measured gaps. They were 0.91 and 0.93 eV off (root mean square). Half of the valence offsets were within 0.38 eV, but 19 missed by over 1 eV, and the worst by 3.9 eV. Sorted afterwards, those with a face that is said to be made neutral by a partly filled plane, or with a warning of a field, did no better than predicting no change, and those with a gap of over 6 eV were about 1.2 eV off. The work and the dipole are unchecked. About a fifth of the library was added after this comparison: most of its magnets, ordered alloys and semimetals, every crystal of over 24 atoms, and those with Pr, Nd or a noble gas.", "properties": {"valence offset": {"bar": "missed, with a mean error in a change of 0.92 eV, against a bar of 0.35 and 1.76 for predicting no change", "least_change_taken_as_resolved": "0.95 eV"}, "conduction offset": {"bar": "missed, with a mean error in a change of 0.70 eV, against a bar of 0.35 and 1.42 for predicting no change", "least_change_taken_as_resolved": "0.95 eV"}}}, "warnings": ["Nothing tests how far the two crystals would react in time, or whether this interface could be grown. Other faces, endings or oxygen contents can give very different values."], "substrate": {"formula": "HfO2", "space_group": "Pca2_1", "lattice_lengths_A": [5.223, 5.015, 5.037], "face": "(110)", "cells_in_the_ending": 1, "outer_planes_before_relaxing": "HfO₃, Hf at 0.4 Å, O at 0.9 Å, O at 1.3 Å", "on_the_relaxed_bare_face": "each element's outermost atom lies at a depth of 0.0 Å for O and 0.4 Å for Hf", "hse06_gap_eV": 6.04, "r2scan_rvv10_gap_without_spin_orbit_coupling_eV": 4.95, "spin_orbit_coupling_included": true, "bare_ionisation_energy_eV": 7.11, "bare_electron_affinity_eV": 1.07}, "film": {"formula": "As2Se3", "space_group": "P2_1/c", "lattice_lengths_A": [4.306, 9.982, 12.828], "face": "(010)", "cells_in_the_ending": 1, "outer_planes_before_relaxing": "Se₂, As₂Se at 1.0 Å, As₂Se at 2.2 Å, Se₂ at 3.0 Å", "on_the_relaxed_bare_face": "each element's outermost atom lies at a depth of 0.0 Å for Se and 0.8 Å for As", "note": "The lattice lengths are the unstrained crystal's, and the bare levels the strained film's.", "hse06_gap_eV": 1.96, "r2scan_rvv10_gap_without_spin_orbit_coupling_eV": 1.47, "spin_orbit_coupling_included": true, "bare_ionisation_energy_eV": 5.72, "bare_electron_affinity_eV": 3.75}, "fit": "2 cells of As₂Se₃(010) on 3 of HfO₂(110), with [100] along [1-11], in 109.4 Å² and 280 atoms; the film is strained by +2.7% and +2.0% in the plane and −1.1% along its normal", "values": {"valence_offset_eV": 1.2, "conduction_offset_eV": -2.87, "work_of_separation_J_per_m2": 0.51, "shortest_distance_across_A": 2.57, "interface_dipole_eV": -0.19, "alignment": "straddling (type I), with the lower conduction edge in As₂Se₃ and the higher valence edge in As₂Se₃"}, "standard_errors": {}, "definitions": {"valence_offset_eV": "The film's valence edge less the substrate's.", "conduction_offset_eV": "The film's conduction edge less the substrate's.", "work_of_separation_J_per_m2": "The energy to part the interface into two relaxed slabs, with the film still strained.", "shortest_distance_across_A": "The shortest distance between an atom of the substrate and one of the film.", "interface_dipole_eV": "How far joining raises the film's levels against the substrate's, from where a common vacuum level puts them."}, "search": ["the learned potential PET-MAD, with D3's dispersion, relaxed 32 placings of 2 pairs of endings, and has a work of separation of 0.54 J/m² for this one", "HfO₂ ends, before relaxing and in one cell of its face, in HfO₃, Hf at 0.4 Å, O at 0.9 Å, O at 1.3 Å", "As₂Se₃ ends, before relaxing and in one cell of its face, in Se₂, As₂Se at 1.0 Å, As₂Se at 2.2 Å, Se₂ at 3.0 Å"], "other_endings": ["in the same DFT with HfO₂ ending in O, Hf₂O at 0.6 Å, O₂ at 0.9 Å, HfO₃ at 2.4 Å, which ranks 0.12 J/m² behind: valence offset +1.95 eV, conduction offset −2.13 eV, dipole +0.49 eV and work of separation 0.52 J/m², with a bare ionisation energy of 7.17 eV for HfO₂ and As–O nearest across (its joined cell's furthest atom, of Se, moved 1.75 Å; less sure, for a rearranged joined cell)"], "bonding": "shortest distance across 2.57 Å (Se–O, the film's atom first); contacts within 1.17 times their covalent radii and 0.7 Å of both atoms' shortest: Se–Hf 2.7 per nm² at 2.85–3.09 Å, As–Hf 0.9 per nm² at 3.29 Å", "structure": {"cell_A": [[5.037, 7.24, 0.0], [-10.074, 7.24, 0.0], [0.0, 0.0, 56.0]], "symbols": "O O O Hf Hf O O Hf Hf O O O O O O Hf Hf O O Hf Hf O O O O O O Hf Hf O O Hf Hf O O O O O O Hf Hf O O Hf Hf O O O O O O Hf Hf O O Hf Hf O O O O O O Hf Hf O O Hf Hf O O O O O O Hf Hf O O Hf Hf O O O O O O Hf Hf O O Hf Hf O O O O O O Hf Hf O O Hf Hf O O O O O O Hf Hf O O Hf Hf O O O O O O Hf Hf O O Hf Hf O O O O O O Hf Hf O O Hf Hf O O O O O O Hf Hf O O Hf Hf O O O O O O Hf Hf O O Hf Hf O O O O O O Hf Hf O O Hf Hf O O O Se Se As As Se Se As As Se Se Se Se As As Se Se As As Se Se Se Se As As Se Se As As Se Se Se Se As As Se Se As As Se Se Se Se As As Se Se As As Se Se Se Se As As Se Se As As Se Se Se Se As As Se Se As As Se Se Se Se As As Se Se As As Se Se Se Se As As Se Se As As Se Se Se Se As As Se Se As As Se Se", "substrate_atoms": 180, "positions_from_the_learned_potential_A": [[-3.82, 10.55, 7.21], [-1.64, 7.71, 7.24], [-1.22, 10.48, 7.39], [-5.0, 12.14, 7.66], [-5.1, 8.82, 7.69], [-9.23, 6.81, 7.73], [-6.81, 5.32, 8.55], [-2.51, 10.6, 8.96], [-7.53, 7.16, 8.99], [-3.76, 8.91, 9.31], [-4.29, 11.75, 9.41], [-1.22, 8.87, 9.42], [-8.82, 6.79, 10.79], [-1.81, 11.18, 10.84], [-6.3, 6.7, 10.93], [-5.02, 8.48, 11.1], [-5.06, 12.28, 11.25], [-4.33, 10.31, 11.7], [-1.82, 8.82, 12.14], [-7.55, 6.87, 12.65], [-2.52, 10.62, 12.78], [-3.78, 12.44, 12.92], [-4.34, 7.93, 13.0], [-6.29, 5.09, 13.03], [-3.78, 10.28, 14.44], [-1.82, 7.43, 14.47], [-1.26, 10.16, 14.55], [-5.03, 11.99, 14.69], [-5.03, 8.49, 14.82], [-4.34, 13.79, 15.33], [-6.86, 5.05, 15.76], [-2.52, 10.35, 16.26], [-7.55, 6.85, 16.39], [-3.78, 8.67, 16.54], [-4.34, 11.4, 16.61], [-1.26, 8.56, 16.65], [-8.81, 6.51, 18.05], [-1.82, 10.91, 18.09], [-6.29, 6.39, 18.16], [-5.03, 8.22, 18.31], [-5.03, 11.96, 18.44], [-4.33, 10.02, 18.92], [-1.81, 8.52, 19.39], [-7.57, 6.56, 19.85], [-2.5, 10.35, 19.99], [-3.78, 12.13, 20.15], [-4.33, 7.66, 20.25], [-6.29, 4.79, 20.29], [-3.75, 9.97, 21.66], [-6.78, 7.06, 21.66], [-1.25, 9.91, 21.76], [-5.03, 11.68, 22.06], [-5.04, 8.22, 22.13], [-4.3, 13.5, 22.51], [-1.67, 12.02, 23.3], [-2.56, 10.03, 23.39], [-7.58, 6.66, 23.44], [-3.73, 8.37, 23.71], [-4.15, 11.14, 23.82], [-1.28, 8.32, 23.91], [1.21, 3.31, 7.21], [-6.67, 7.71, 7.24], [-6.25, 10.48, 7.39], [0.03, 4.9, 7.66], [-0.06, 1.58, 7.69], [0.85, 6.81, 7.73], [3.27, 5.32, 8.55], [-7.55, 10.6, 8.96], [2.54, 7.16, 8.99], [-8.8, 8.91, 9.31], [0.75, 4.51, 9.41], [-6.26, 8.87, 9.42], [1.26, 6.79, 10.79], [-6.85, 11.18, 10.84], [3.78, 6.7, 10.93], [0.02, 1.24, 11.1], [-0.02, 5.04, 11.25], [0.7, 3.07, 11.7], [-6.86, 8.82, 12.14], [2.52, 6.87, 12.65], [-7.55, 10.62, 12.78], [1.26, 5.2, 12.92], [-9.38, 7.93, 13.0], [-6.29, 12.33, 13.03], [1.26, 3.04, 14.44], [-6.86, 7.43, 14.47], [-6.29, 10.16, 14.55], [0.0, 4.74, 14.69], [0.0, 1.25, 14.82], [0.69, 6.54, 15.33], [3.21, 5.05, 15.76], [-7.55, 10.35, 16.26], [2.52, 6.85, 16.39], [-8.81, 8.67, 16.54], [0.69, 4.16, 16.61], [-6.29, 8.56, 16.65], [1.26, 6.51, 18.05], [-6.86, 10.91, 18.09], [3.78, 6.39, 18.16], [0.0, 0.98, 18.31], [0.0, 4.72, 18.44], [0.7, 2.78, 18.92], [-6.85, 8.52, 19.38], [2.5, 6.56, 19.85], [-7.54, 10.34, 19.99], [1.26, 4.9, 20.15], [-9.36, 7.65, 20.24], [-6.29, 12.03, 20.29], [1.28, 2.75, 21.65], [3.24, 7.06, 21.68], [-6.3, 9.91, 21.78], [0.01, 4.45, 22.08], [-0.03, 0.98, 22.09], [0.73, 6.28, 22.53], [-6.71, 12.02, 23.32], [-7.64, 10.02, 23.41], [2.52, 6.66, 23.5], [-8.8, 8.37, 23.63], [0.86, 3.9, 23.83], [-6.35, 8.26, 23.84], [-3.82, 3.31, 7.21], [3.4, 7.71, 7.24], [-1.22, 3.24, 7.39], [-5.0, 4.9, 7.66], [-0.06, 8.82, 7.69], [-4.19, 6.81, 7.73], [-1.77, 5.32, 8.55], [-2.51, 3.36, 8.96], [-2.5, 7.16, 8.99], [1.27, 8.91, 9.31], [-4.29, 4.51, 9.41], [-1.22, 1.63, 9.42], [-3.78, 6.79, 10.79], [-1.81, 3.94, 10.84], [-1.26, 6.7, 10.93], [0.02, 8.48, 11.1], [-5.06, 5.04, 11.25], [0.7, 10.31, 11.7], [-1.82, 1.58, 12.14], [-2.52, 6.87, 12.65], [-2.52, 3.38, 12.78], [-3.78, 5.2, 12.92], [0.69, 7.93, 13.0], [-1.26, 5.09, 13.03], [-3.78, 3.04, 14.44], [3.21, 7.43, 14.47], [-1.26, 2.92, 14.55], [-5.03, 4.74, 14.69], [0.0, 8.49, 14.82], [-4.34, 6.54, 15.33], [-1.82, 5.05, 15.76], [-2.52, 3.11, 16.26], [-2.52, 6.85, 16.39], [1.26, 8.67, 16.54], [-4.34, 4.16, 16.61], [-1.26, 1.32, 16.65], [-3.78, 6.51, 18.05], [-1.82, 3.67, 18.09], [-1.26, 6.39, 18.16], [0.0, 8.22, 18.31], [-5.03, 4.72, 18.44], [0.71, 10.02, 18.91], [3.23, 8.53, 19.4], [-2.54, 6.57, 19.86], [-2.51, 3.11, 19.99], [-3.78, 4.91, 20.15], [0.71, 7.66, 20.24], [-1.26, 4.81, 20.3], [-3.76, 2.74, 21.65], [-1.79, 7.11, 21.71], [-1.27, 2.68, 21.79], [-5.01, 4.45, 22.09], [0.01, 8.24, 22.09], [-4.26, 6.28, 22.56], [-1.69, 4.8, 23.32], [-2.58, 2.78, 23.44], [-2.48, 6.7, 23.5], [1.29, 8.37, 23.66], [-4.19, 3.88, 23.85], [-1.31, 0.98, 23.85], [1.09, 8.36, 48.79], [-3.43, 11.63, 48.66], [-1.68, 1.44, 47.96], [-8.92, 6.65, 47.84], [-2.34, 8.38, 47.77], [3.95, 6.55, 46.86], [-0.12, 8.48, 46.72], [-2.91, 10.46, 46.63], [0.32, 6.22, 45.92], [-5.19, 10.17, 45.76], [-4.98, 4.25, 43.88], [-0.41, 0.96, 43.62], [-2.21, 11.2, 43.01], [-5.02, 13.19, 42.82], [1.0, 7.84, 42.8], [-7.81, 6.04, 41.82], [-1.24, 7.76, 41.79], [1.57, 5.77, 41.6], [-1.68, 10.0, 40.99], [3.84, 6.06, 40.73], [0.97, 8.33, 38.94], [-3.59, 11.62, 38.67], [-1.79, 1.38, 38.07], [-9.05, 6.63, 37.87], [-2.49, 8.36, 37.85], [3.82, 6.55, 36.87], [-0.24, 8.45, 36.85], [-3.05, 10.43, 36.65], [0.19, 6.2, 36.05], [-5.32, 10.13, 35.78], [-4.98, 4.25, 34.0], [-0.41, 0.96, 33.75], [-2.21, 11.2, 33.14], [-5.02, 13.19, 32.94], [1.0, 7.84, 32.92], [-7.81, 6.04, 31.94], [-1.24, 7.76, 31.91], [1.57, 5.77, 31.72], [-1.68, 10.0, 31.11], [3.84, 6.06, 30.86], [1.13, 8.66, 28.7], [-3.19, 11.74, 28.78], [-1.57, 1.65, 28.14], [-8.86, 6.77, 28.29], [-2.15, 8.6, 27.52], [4.09, 6.78, 27.07], [0.09, 8.7, 26.49], [-2.95, 10.74, 26.59], [0.52, 6.36, 25.84], [-5.3, 10.54, 26.13], [-1.43, 4.74, 48.79], [-5.95, 8.01, 48.66], [0.83, 5.06, 47.96], [-6.4, 10.27, 47.84], [-4.86, 4.76, 47.77], [1.43, 2.93, 46.86], [-2.64, 4.85, 46.72], [-5.43, 6.84, 46.63], [-2.2, 2.6, 45.92], [-7.71, 6.55, 45.76], [-2.46, 7.87, 43.88], [2.11, 4.58, 43.62], [-4.73, 7.58, 43.01], [-7.54, 9.57, 42.82], [-1.52, 4.22, 42.8], [-5.29, 9.66, 41.82], [-3.76, 4.14, 41.79], [-0.95, 2.15, 41.6], [-4.2, 6.38, 40.99], [1.32, 2.44, 40.73], [-1.54, 4.71, 38.94], [-6.11, 8.0, 38.67], [0.73, 5.0, 38.07], [-6.53, 10.25, 37.87], [-5.01, 4.74, 37.85], [1.3, 2.93, 36.87], [-2.76, 4.83, 36.85], [-5.57, 6.81, 36.65], [-2.33, 2.58, 36.05], [-7.84, 6.51, 35.78], [-2.46, 7.87, 34.0], [2.11, 4.58, 33.75], [-4.73, 7.58, 33.14], [-7.54, 9.57, 32.94], [-1.52, 4.22, 32.92], [-5.29, 9.66, 31.94], [-3.76, 4.14, 31.91], [-0.95, 2.15, 31.72], [-4.2, 6.38, 31.11], [1.32, 2.44, 30.86], [-1.27, 5.28, 28.79], [-5.74, 8.21, 28.94], [1.04, 5.36, 27.98], [-6.3, 10.48, 28.3], [-4.71, 5.01, 27.71], [1.61, 3.14, 27.09], [-2.52, 5.19, 26.72], [-5.28, 7.25, 26.8], [-1.65, 3.03, 26.11], [-7.63, 7.1, 26.25]], "relaxed_positions_A": [[-3.82, 10.55, 7.21], [-1.64, 7.71, 7.24], [-1.22, 10.48, 7.39], [-5.0, 12.14, 7.66], [-5.1, 8.82, 7.69], [-9.23, 6.81, 7.73], [-6.81, 5.32, 8.55], [-2.51, 10.6, 8.96], [-7.53, 7.16, 8.99], [-3.76, 8.91, 9.31], [-4.29, 11.75, 9.41], [-1.22, 8.87, 9.42], [-8.82, 6.79, 10.79], [-1.81, 11.18, 10.84], [-6.3, 6.7, 10.93], [-5.02, 8.48, 11.1], [-5.06, 12.28, 11.25], [-4.33, 10.31, 11.7], [-1.82, 8.82, 12.14], [-7.55, 6.87, 12.65], [-2.52, 10.62, 12.78], [-3.78, 12.44, 12.92], [-4.34, 7.93, 13.0], [-6.29, 5.09, 13.03], [-3.78, 10.28, 14.44], [-1.82, 7.43, 14.47], [-1.26, 10.16, 14.55], [-5.03, 11.99, 14.69], [-5.03, 8.49, 14.82], [-4.34, 13.79, 15.33], [-6.86, 5.05, 15.76], [-2.52, 10.35, 16.26], [-7.55, 6.85, 16.39], [-3.78, 8.67, 16.54], [-4.34, 11.4, 16.61], [-1.26, 8.56, 16.65], [-8.81, 6.51, 18.05], [-1.82, 10.91, 18.09], [-6.29, 6.39, 18.16], [-5.03, 8.22, 18.31], [-5.03, 11.96, 18.44], [-4.34, 10.02, 18.92], [-1.82, 8.52, 19.38], [-7.57, 6.56, 19.84], [-2.5, 10.34, 19.98], [-3.78, 12.13, 20.15], [-4.34, 7.64, 20.25], [-6.3, 4.79, 20.29], [-3.76, 9.97, 21.66], [-6.8, 7.06, 21.66], [-1.25, 9.89, 21.76], [-5.04, 11.67, 22.05], [-5.04, 8.21, 22.13], [-4.32, 13.49, 22.51], [-1.69, 12.01, 23.27], [-2.55, 10.02, 23.38], [-7.59, 6.64, 23.43], [-3.73, 8.37, 23.7], [-4.15, 11.14, 23.83], [-1.29, 8.3, 23.94], [1.21, 3.31, 7.21], [-6.67, 7.71, 7.24], [-6.25, 10.48, 7.39], [0.03, 4.9, 7.66], [-0.06, 1.58, 7.69], [0.85, 6.81, 7.73], [3.27, 5.32, 8.55], [-7.55, 10.6, 8.96], [2.54, 7.16, 8.99], [-8.8, 8.91, 9.31], [0.75, 4.51, 9.41], [-6.26, 8.87, 9.42], [1.26, 6.79, 10.79], [-6.85, 11.18, 10.84], [3.78, 6.7, 10.93], [0.02, 1.24, 11.1], [-0.02, 5.04, 11.25], [0.7, 3.07, 11.7], [-6.86, 8.82, 12.14], [2.52, 6.87, 12.65], [-7.55, 10.62, 12.78], [1.26, 5.2, 12.92], [-9.38, 7.93, 13.0], [-6.29, 12.33, 13.03], [1.26, 3.04, 14.44], [-6.86, 7.43, 14.47], [-6.29, 10.16, 14.55], [0.0, 4.74, 14.69], [0.0, 1.25, 14.82], [0.69, 6.54, 15.33], [3.21, 5.05, 15.76], [-7.55, 10.35, 16.26], [2.52, 6.85, 16.39], [-8.81, 8.67, 16.54], [0.69, 4.16, 16.61], [-6.29, 8.56, 16.65], [1.26, 6.51, 18.05], [-6.86, 10.91, 18.09], [3.78, 6.39, 18.16], [0.0, 0.98, 18.31], [0.0, 4.72, 18.44], [0.69, 2.78, 18.92], [-6.86, 8.52, 19.37], [2.5, 6.56, 19.85], [-7.54, 10.33, 19.99], [1.26, 4.9, 20.15], [-9.38, 7.64, 20.24], [-6.3, 12.03, 20.29], [1.27, 2.74, 21.64], [3.22, 7.05, 21.68], [-6.3, 9.89, 21.77], [0.01, 4.44, 22.07], [-0.04, 0.98, 22.09], [0.72, 6.27, 22.54], [-6.72, 12.0, 23.3], [-7.64, 10.01, 23.41], [2.51, 6.65, 23.49], [-8.8, 8.35, 23.61], [0.85, 3.88, 23.83], [-6.36, 8.24, 23.84], [-3.82, 3.31, 7.21], [3.4, 7.71, 7.24], [-1.22, 3.24, 7.39], [-5.0, 4.9, 7.66], [-0.06, 8.82, 7.69], [-4.19, 6.81, 7.73], [-1.77, 5.32, 8.55], [-2.51, 3.36, 8.96], [-2.5, 7.16, 8.99], [1.27, 8.91, 9.31], [-4.29, 4.51, 9.41], [-1.22, 1.63, 9.42], [-3.78, 6.79, 10.79], [-1.81, 3.94, 10.84], [-1.26, 6.7, 10.93], [0.02, 8.48, 11.1], [-5.06, 5.04, 11.25], [0.7, 10.31, 11.7], [-1.82, 1.58, 12.14], [-2.52, 6.87, 12.65], [-2.52, 3.38, 12.78], [-3.78, 5.2, 12.92], [0.69, 7.93, 13.0], [-1.26, 5.09, 13.03], [-3.78, 3.04, 14.44], [3.21, 7.43, 14.47], [-1.26, 2.92, 14.55], [-5.03, 4.74, 14.69], [0.0, 8.49, 14.82], [-4.34, 6.54, 15.33], [-1.82, 5.05, 15.76], [-2.52, 3.11, 16.26], [-2.52, 6.85, 16.39], [1.26, 8.67, 16.54], [-4.34, 4.16, 16.61], [-1.26, 1.32, 16.65], [-3.78, 6.51, 18.05], [-1.82, 3.67, 18.09], [-1.26, 6.39, 18.16], [0.0, 8.22, 18.31], [-5.03, 4.72, 18.44], [0.7, 10.02, 18.92], [3.22, 8.52, 19.39], [-2.54, 6.57, 19.86], [-2.5, 3.11, 19.99], [-3.78, 4.91, 20.15], [0.7, 7.64, 20.24], [-1.27, 4.81, 20.3], [-3.76, 2.73, 21.64], [-1.79, 7.11, 21.71], [-1.27, 2.67, 21.77], [-5.01, 4.44, 22.07], [0.01, 8.23, 22.09], [-4.28, 6.27, 22.57], [-1.7, 4.79, 23.3], [-2.59, 2.78, 23.43], [-2.5, 6.68, 23.49], [1.29, 8.36, 23.66], [-4.19, 3.87, 23.84], [-1.31, 0.97, 23.85], [1.35, 8.49, 48.77], [-3.17, 11.77, 48.64], [-1.42, 1.58, 47.94], [-8.66, 6.78, 47.82], [-2.08, 8.51, 47.76], [4.21, 6.68, 46.84], [0.14, 8.61, 46.71], [-2.65, 10.59, 46.61], [0.58, 6.35, 45.9], [-4.93, 10.31, 45.74], [-4.72, 4.38, 43.86], [-0.15, 1.09, 43.61], [-1.95, 11.33, 42.99], [-4.76, 13.33, 42.8], [1.26, 7.97, 42.78], [-7.55, 6.17, 41.8], [-0.98, 7.89, 41.77], [1.83, 5.9, 41.58], [-1.42, 10.14, 40.97], [4.1, 6.19, 40.72], [1.24, 8.46, 38.92], [-3.33, 11.76, 38.65], [-1.53, 1.51, 38.05], [-8.79, 6.76, 37.85], [-2.23, 8.49, 37.83], [4.08, 6.68, 36.85], [0.02, 8.58, 36.83], [-2.79, 10.57, 36.63], [0.45, 6.33, 36.04], [-5.06, 10.27, 35.77], [-4.72, 4.38, 33.99], [-0.15, 1.09, 33.73], [-1.95, 11.33, 33.12], [-4.76, 13.33, 32.93], [1.26, 7.97, 32.9], [-7.55, 6.17, 31.93], [-0.98, 7.89, 31.9], [1.83, 5.9, 31.71], [-1.42, 10.14, 31.1], [4.1, 6.19, 30.84], [1.1, 8.7, 28.62], [-3.18, 11.76, 28.74], [-1.6, 1.64, 28.14], [-8.85, 6.79, 28.27], [-2.16, 8.62, 27.54], [4.11, 6.78, 27.05], [0.03, 8.69, 26.39], [-2.95, 10.75, 26.57], [0.51, 6.33, 25.83], [-5.29, 10.61, 26.07], [-1.17, 4.87, 48.77], [-5.69, 8.15, 48.64], [1.09, 5.2, 47.94], [-6.14, 10.4, 47.82], [-4.6, 4.89, 47.76], [1.69, 3.06, 46.84], [-2.38, 4.99, 46.71], [-5.17, 6.97, 46.61], [-1.94, 2.73, 45.9], [-7.45, 6.69, 45.74], [-2.2, 8.0, 43.86], [2.37, 4.71, 43.61], [-4.47, 7.71, 42.99], [-7.28, 9.71, 42.8], [-1.26, 4.35, 42.78], [-5.03, 9.79, 41.8], [-3.5, 4.27, 41.77], [-0.69, 2.28, 41.58], [-3.94, 6.52, 40.97], [1.58, 2.57, 40.72], [-1.28, 4.84, 38.92], [-5.84, 8.14, 38.65], [0.99, 5.13, 38.05], [-6.27, 10.38, 37.85], [-4.75, 4.87, 37.83], [1.56, 3.06, 36.85], [-2.5, 4.96, 36.83], [-5.31, 6.95, 36.63], [-2.07, 2.71, 36.04], [-7.58, 6.65, 35.77], [-2.2, 8.0, 33.99], [2.37, 4.71, 33.73], [-4.47, 7.71, 33.12], [-7.28, 9.71, 32.93], [-1.26, 4.35, 32.9], [-5.03, 9.79, 31.93], [-3.5, 4.27, 31.9], [-0.69, 2.28, 31.71], [-3.94, 6.52, 31.1], [1.58, 2.57, 30.84], [-1.28, 5.3, 28.8], [-5.68, 8.26, 28.91], [1.04, 5.38, 28.0], [-6.27, 10.52, 28.27], [-4.72, 5.02, 27.75], [1.62, 3.17, 27.12], [-2.53, 5.16, 26.74], [-5.28, 7.23, 26.77], [-1.65, 3.0, 26.11], [-7.63, 7.17, 26.22]], "largest_force_eV_per_A": 0.078}, "run_times": ["structure search with the learned potential PET-MAD and D3 (280 atoms): 784 s on 16 vCPUs (AMD EPYC).", "r²SCAN+rVV10 potentials and edges of a bulk crystal in our DFT code, 2 runs (12 to 20 atoms): 7 to 10 s each on 16 vCPUs (AMD EPYC, Intel Xeon).", "HSE06 band edges of a bulk crystal in our DFT code, 2 runs (12 to 20 atoms): 11 to 35 s each on 16 vCPUs (AMD EPYC).", "r²SCAN+rVV10 relaxation of a slab in our DFT code, 5 runs (100 to 280 atoms): 213 to 1,871 s each on 16 vCPUs (AMD EPYC, Intel Xeon).", "r²SCAN+rVV10 single point of a slab in our DFT code, 2 runs (280 atoms): 424 to 521 s each on 60 vCPUs (AMD EPYC).", "r²SCAN+rVV10 single point of a slab in our DFT code, 3 runs (100 to 180 atoms): 120 to 326 s each on 16 vCPUs (AMD EPYC)."]}